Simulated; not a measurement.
{"formula": "RaSrBr4", "space_group": "R-3m", "property": "effective masses", "method": {"name": "r²SCAN+rVV10 without spin–orbit coupling or phonons, as the bare bands' conductivity masses, averaged over each edge's carriers at 300 K", "program": "The DFT code and BoltzTraP2 26.3.1", "known_error": "In our tests against HSE06 with spin–orbit coupling, r²SCAN's mean masses were 8% off for the electrons of 12 semiconductors and 13% off for the holes of nine, which were mostly too light."}, "notes": ["A carrier's mass is the harmonic mean over directions.", "The distance to the next band is the least at one k-point, among the states within 0.1 eV of the edge.", "Coordinates of k are in the reciprocal axes of the conventional cell.", "The remaining notes are on the crystal's structure and ground state.", "Nearly all the compounds of Ra from which the hull is built are copies of like elements' compounds, so a missing competing phase is likelier than usual.", "The gap of a halide in r²SCAN+rVV10 is typically 25 to 35% too narrow, by our tests."], "structure": {"cell": {"a": 5.391, "c": 26.189}, "sites": [["Ra", "3a", 0, 0, 0], ["Sr", "3b", 0, 0, 0.5], ["Br", "6c", 0, 0, 0.1302], ["Br", "6c", 0, 0, 0.3802]], "relaxed_in": "r²SCAN+rVV10", "starting_structure": "a guess, made by putting other elements into another crystal's structure, with its cell estimated from like compounds, by learned potentials and a fit to DFT's volumes"}, "values": {"electron_mass_mₑ": 0.33, "electron_masses_by_direction_mₑ": {"in the ab plane": 0.32, "along c": 0.33}, "electron_density_of_states_mass_mₑ": 0.32, "effective_density_of_conduction_states_at_300_K_per_cm3": 4.5e+18, "conduction_bottom_at": "Γ", "distance_to_the_next_conduction_band_eV": 1.0, "hole_mass_mₑ": 1.2, "hole_masses_by_direction_mₑ": {"in the ab plane": 1.2, "along c": 1.3}, "hole_density_of_states_mass_mₑ": 3.7, "effective_density_of_valence_states_at_300_K_per_cm3": 1.8e+20, "valence_top_at": "zone-boundary point k = (0, 0.5, 1)", "distance_to_the_next_valence_band_eV": 0.16}, "ground_state": {"method": "r²SCAN+rVV10", "program": "dft", "energy_above_hull_meV_per_atom": 36, "magnetic_order": "none"}, "run_times": {"this_property": ["r²SCAN+rVV10 single point with band energies, 2 runs (6 atoms, 49 k-points): 11 s (bands at 35 k-points) and 12 s (bands at 34 k-points) on 4 vCPUs (AMD EPYC).", "r²SCAN+rVV10 single point with band energies, 4 runs (6 atoms, 49 k-points): from 15 s (bands at 320 k-points) to 18 s (bands at 203 k-points) on 16 vCPUs (Intel Xeon), summing to 66 s.", "BoltzTraP2, band interpolation and Boltzmann transport (6 atoms, 4 bands, 493 irreducible k-points): 13 s on 4 vCPUs (AMD EPYC).", "Together these used 20 vCPU-minutes."]}}